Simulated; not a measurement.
{"material": "F-43m ScNiBi(110) on Pnnm In₄Te₃(010)", "family": "junctions of semiconductors and insulators", "design": {"substrate": "In4Te3", "film": "ScNiBi", "fit": 1}, "method": "One abrupt interface between two stoichiometric slabs in vacuum, at 0 K, with the film strained to the substrate. Indices are on the axes of each space group's standard setting. Each crystal was relaxed beforehand in r²SCAN+rVV10 in VASP. The learned potential PET-MAD ranked its faces and endings, and with D3 chose the arrangement, and but for magnetic metals and some other magnets set the film's thinning and inner displacements and each slab's far face, which DFT holds as they are. r²SCAN+rVV10 in our DFT code (PAW, 480 eV, dipole correction) relaxed up to 6 Å on each side of the interface, and the same atoms of each slab alone, for up to three pairs of endings. The values are those of the pair with the highest work of separation less the cost of its two cuts, which is the potential's less what the bare slabs gain in DFT. Band edges are those of the unstrained bulk crystals in HSE06, plus any spin–orbit shift from r²SCAN in VASP, lined up by the atoms' potentials in each slab's middle, and followed to the interface along any field there.", "check_against_measurements": {"summary": "The valence offsets were compared with published measurements on 103 pairs, whatever face was measured, and the conduction offsets on 40, many of them derived from measured gaps. They were 0.91 and 0.93 eV off (root mean square). Half of the valence offsets were within 0.38 eV, but 19 missed by over 1 eV, and the worst by 3.9 eV. Sorted afterwards, those with a face that is said to be made neutral by a partly filled plane, or with a warning of a field, did no better than predicting no change, and those with a gap of over 6 eV were about 1.2 eV off. The work and the dipole are unchecked. About a fifth of the library was added after this comparison: most of its magnets, ordered alloys and semimetals, every crystal of over 24 atoms, and those with Pr, Nd or a noble gas.", "properties": {"valence offset": {"bar": "missed, with a mean error in a change of 0.92 eV, against a bar of 0.35 and 1.76 for predicting no change", "least_change_taken_as_resolved": "0.95 eV"}, "conduction offset": {"bar": "missed, with a mean error in a change of 0.70 eV, against a bar of 0.35 and 1.42 for predicting no change", "least_change_taken_as_resolved": "0.95 eV"}}}, "known_limit": "Our DFT code often warns that a k-mesh, which is shifted off Γ, lacks the crystal's symmetry. For 107 bulk crystals with that warning, the HSE06 gaps were within 0.1 eV of VASP's. Its effect on the slabs is untested.", "warnings": ["Spin–orbit coupling may close or invert ScNiBi's gap, which these edges don't allow for, so they may be out by a few tenths of an eV.", "Only those faces of In₄Te₃ that have small cells were tried, so it may have one of lower energy.", "Nothing tests how far the two crystals would react in time, or whether this interface could be grown. Other faces, endings or oxygen contents can give very different values."], "caution": "Some of these results are doubtful; see the notes after them.", "substrate": {"formula": "In4Te3", "space_group": "Pnnm", "lattice_lengths_A": [12.834, 15.778, 4.45], "face": "(010)", "cells_in_the_ending": 1, "outer_planes_before_relaxing": "InTe, In at 1.8 Å, Te at 2.7 Å", "on_the_relaxed_bare_face": "each element's outermost atom lies at a depth of 0.0 Å for Te and 0.4 Å for In", "hse06_gap_eV": 0.47, "r2scan_rvv10_gap_without_spin_orbit_coupling_eV": 0.36, "spin_orbit_coupling_included": true, "bare_ionisation_energy_eV": 4.58, "bare_electron_affinity_eV": 4.11}, "film": {"formula": "ScNiBi", "space_group": "F-43m", "lattice_lengths_A": [6.195, 6.195, 6.195], "face": "(110)", "cells_in_the_ending": 1, "outer_planes_before_relaxing": "ScNiBi, ScNiBi at 2.2 Å", "on_the_relaxed_bare_face": "each element's outermost atom lies at a depth of 0.0 Å for Bi, 0.3 Å for Sc and 0.4 Å for Ni", "note": "The lattice lengths are the unstrained crystal's, and the bare levels the strained film's.", "hse06_gap_eV": 0.2, "r2scan_rvv10_gap_without_spin_orbit_coupling_eV": 0.26, "spin_orbit_coupling_included": true, "bare_ionisation_energy_eV": 3.86, "bare_electron_affinity_eV": 3.65}, "fit": "2 cells of ScNiBi(110) on 1 of In₄Te₃(010), with [1-10] along [001], in 57.1 Å² and 108 atoms; the film is strained by +3.6% and +1.6% in the plane and −1.5% along its normal", "values": {"valence_offset_eV": 0.19, "conduction_offset_eV": -0.08, "work_of_separation_J_per_m2": 1.23, "shortest_distance_across_A": 2.56, "interface_dipole_eV": -0.53, "alignment": "between types I and II, as the two conduction edges are nearly level"}, "standard_errors": {}, "definitions": {"valence_offset_eV": "The film's valence edge less the substrate's.", "conduction_offset_eV": "The film's conduction edge less the substrate's.", "work_of_separation_J_per_m2": "The energy to part the interface into two relaxed slabs, with the film still strained.", "shortest_distance_across_A": "The shortest distance between an atom of the substrate and one of the film.", "interface_dipole_eV": "How far joining raises the film's levels against the substrate's, from where a common vacuum level puts them."}, "search": ["the learned potential PET-MAD, with D3's dispersion, relaxed 32 placings, and has a work of separation of 1.14 J/m² for this one", "In₄Te₃ ends, before relaxing and in one cell of its face, in InTe, In at 1.8 Å, Te at 2.7 Å", "ScNiBi ends, before relaxing and in one cell of its face, in ScNiBi, ScNiBi at 2.2 Å"], "other_endings": [], "bonding": "shortest distance across 2.56 Å (Ni–In, the film's atom first); contacts within 1.17 times their covalent radii and 0.7 Å of both atoms' shortest: Ni–In 3.5 per nm² at 2.56–2.64 Å, Ni–Te 1.8 per nm² at 2.69 Å, Sc–Te 5.3 per nm² at 2.88–2.97 Å, Bi–In 3.5 per nm² at 3.24–3.27 Å", "structure": {"cell_A": [[4.45, 0.0, 0.0], [0.0, 12.834, 0.0], [0.0, 0.0, 61.44]], "symbols": "Te In In Te In In Te Te In In Te Te In In In In Te Te In In Te Te In In Te Te In In In In Te Te In In Te Te In In Te In In Te Sc Ni Bi Sc Ni Bi Sc Ni Bi Sc Ni Bi Sc Ni Bi Sc Ni Bi Sc Ni Bi Sc Ni Bi Sc Ni Bi Sc Ni Bi Sc Ni Bi Sc Ni Bi Sc Ni Bi Sc Ni Bi Sc Ni Bi Sc Ni Bi Sc Ni Bi Sc Ni Bi Sc Ni Bi Sc Ni Bi Sc Ni Bi Sc Ni Bi", "substrate_atoms": 42, "positions_from_the_learned_potential_A": [[4.45, 8.24, 6.58], [4.45, 11.35, 7.0], [2.22, 8.19, 8.34], [2.22, 10.95, 9.36], [2.23, 6.76, 10.73], [4.45, 10.9, 11.33], [2.23, 1.77, 11.13], [0.01, 8.15, 12.1], [2.22, 4.37, 12.25], [0.01, 0.58, 12.6], [0.0, 4.62, 14.12], [2.22, 10.92, 14.43], [2.22, 7.76, 14.51], [0.0, 1.87, 15.06], [0.0, 10.96, 16.22], [2.22, 5.08, 16.78], [2.22, 1.91, 16.85], [0.0, 8.21, 17.16], [0.0, 12.51, 18.54], [2.22, 8.41, 19.03], [0.0, 4.66, 19.2], [2.22, 11.08, 19.97], [0.0, 1.99, 20.14], [2.22, 6.1, 20.63], [2.22, 1.8, 22.01], [0.0, 8.33, 22.32], [0.0, 11.5, 22.4], [2.22, 4.54, 22.95], [2.22, 8.29, 24.11], [0.0, 1.34, 24.66], [0.0, 4.51, 24.74], [2.22, 11.04, 25.05], [2.21, 6.96, 26.57], [4.44, 10.67, 26.86], [2.24, 1.81, 27.07], [4.44, 8.17, 28.15], [2.18, 4.53, 28.03], [0.06, 0.24, 28.26], [4.4, 4.53, 30.05], [4.33, 1.63, 30.6], [2.18, 7.03, 30.7], [2.16, 11.67, 31.15], [4.38, 11.63, 54.55], [2.16, 0.36, 54.49], [4.38, 1.88, 54.86], [2.16, 1.87, 52.58], [4.38, 3.47, 52.55], [2.16, 11.46, 52.51], [4.38, 11.5, 50.37], [2.16, 0.28, 50.37], [4.38, 1.85, 50.39], [2.16, 1.87, 48.24], [4.38, 3.48, 48.24], [2.16, 11.48, 48.24], [4.38, 11.5, 46.08], [2.16, 0.27, 46.08], [4.38, 1.85, 46.08], [2.16, 1.87, 43.92], [4.38, 3.48, 43.92], [2.16, 11.48, 43.92], [4.38, 11.5, 41.76], [2.16, 0.27, 41.76], [4.38, 1.85, 41.77], [2.16, 1.87, 39.61], [4.38, 3.48, 39.61], [2.16, 11.48, 39.61], [4.39, 11.48, 37.46], [2.16, 0.27, 37.48], [4.38, 1.87, 37.47], [2.16, 1.88, 35.38], [4.38, 3.57, 35.32], [2.16, 11.46, 35.33], [4.39, 11.41, 33.02], [2.16, 0.25, 33.3], [4.38, 1.74, 33.39], [4.38, 5.22, 54.55], [2.16, 6.78, 54.49], [4.38, 8.3, 54.86], [2.16, 8.29, 52.58], [4.38, 9.89, 52.55], [2.16, 5.04, 52.51], [4.38, 5.08, 50.37], [2.16, 6.69, 50.37], [4.38, 8.27, 50.39], [2.16, 8.29, 48.24], [4.38, 9.9, 48.24], [2.16, 5.06, 48.24], [4.38, 5.08, 46.08], [2.16, 6.69, 46.08], [4.38, 8.27, 46.08], [2.16, 8.29, 43.92], [4.38, 9.9, 43.92], [2.16, 5.06, 43.92], [4.38, 5.08, 41.76], [2.16, 6.69, 41.76], [4.38, 8.27, 41.77], [2.16, 8.29, 39.61], [4.38, 9.9, 39.61], [2.16, 5.06, 39.61], [4.39, 5.1, 37.45], [2.16, 6.68, 37.45], [4.38, 8.27, 37.46], [2.16, 8.31, 35.3], [4.39, 9.89, 35.32], [2.16, 5.07, 35.27], [4.39, 5.21, 33.03], [2.16, 6.73, 33.23], [4.39, 8.32, 33.07]], "relaxed_positions_A": [[4.45, 8.24, 6.58], [4.45, 11.35, 7.0], [2.22, 8.19, 8.34], [2.22, 10.95, 9.36], [2.23, 6.76, 10.73], [4.45, 10.9, 11.33], [2.23, 1.77, 11.13], [0.01, 8.15, 12.1], [2.22, 4.37, 12.25], [0.01, 0.58, 12.6], [0.0, 4.62, 14.12], [2.22, 10.92, 14.43], [2.22, 7.76, 14.51], [0.0, 1.87, 15.06], [0.0, 10.96, 16.22], [2.22, 5.08, 16.78], [2.22, 1.91, 16.85], [0.0, 8.21, 17.16], [0.0, 12.51, 18.54], [2.22, 8.41, 19.03], [0.0, 4.66, 19.2], [2.22, 11.08, 19.97], [0.0, 1.99, 20.14], [2.22, 6.1, 20.63], [2.22, 1.8, 22.01], [0.0, 8.33, 22.32], [0.0, 11.5, 22.4], [2.22, 4.54, 22.95], [2.22, 8.29, 24.11], [0.0, 1.34, 24.66], [0.0, 4.51, 24.74], [2.22, 11.04, 25.05], [2.21, 6.98, 26.62], [4.45, 11.01, 27.01], [2.24, 1.9, 26.91], [4.43, 8.31, 28.17], [2.22, 4.52, 27.99], [0.05, 0.62, 28.6], [4.45, 4.41, 29.94], [2.3, 1.25, 30.59], [2.31, 7.03, 30.47], [2.27, 11.1, 31.05], [4.5, 11.57, 54.31], [2.27, 0.29, 54.24], [4.5, 1.82, 54.62], [2.28, 1.8, 52.34], [4.5, 3.41, 52.31], [2.27, 11.39, 52.27], [4.5, 11.43, 50.13], [2.28, 0.21, 50.12], [4.5, 1.78, 50.14], [2.28, 1.8, 47.99], [4.5, 3.41, 47.99], [2.28, 11.41, 47.99], [4.5, 11.43, 45.84], [2.28, 0.2, 45.84], [4.5, 1.78, 45.84], [2.28, 1.8, 43.68], [4.5, 3.41, 43.68], [2.28, 11.41, 43.68], [4.5, 11.43, 41.52], [2.28, 0.2, 41.52], [4.5, 1.78, 41.52], [2.28, 1.8, 39.36], [4.5, 3.41, 39.36], [2.28, 11.41, 39.36], [4.5, 11.45, 37.23], [2.28, 0.21, 37.23], [4.5, 1.8, 37.21], [2.28, 1.78, 35.06], [4.5, 3.42, 34.99], [2.28, 11.39, 35.12], [4.5, 11.32, 32.86], [2.28, 0.13, 32.98], [4.51, 1.69, 32.92], [4.5, 5.15, 54.31], [2.27, 6.71, 54.24], [4.5, 8.23, 54.62], [2.28, 8.22, 52.34], [4.5, 9.82, 52.31], [2.27, 4.98, 52.27], [4.5, 5.01, 50.13], [2.28, 6.63, 50.12], [4.5, 8.2, 50.14], [2.28, 8.22, 47.99], [4.5, 9.83, 47.99], [2.28, 4.99, 47.99], [4.5, 5.01, 45.84], [2.28, 6.62, 45.84], [4.5, 8.2, 45.84], [2.28, 8.22, 43.68], [4.5, 9.83, 43.68], [2.28, 4.99, 43.68], [4.5, 5.01, 41.52], [2.28, 6.62, 41.52], [4.5, 8.2, 41.52], [2.28, 8.22, 39.36], [4.5, 9.83, 39.36], [2.28, 4.99, 39.36], [4.5, 5.01, 37.17], [2.28, 6.59, 37.2], [4.5, 8.19, 37.23], [2.27, 8.24, 35.08], [4.5, 9.84, 35.13], [2.28, 4.96, 34.99], [4.5, 5.17, 32.8], [2.27, 6.68, 33.0], [4.5, 8.26, 32.91]], "largest_force_eV_per_A": 0.033}, "notes_on_the_results": {"warnings": ["In the slab of ScNiBi, the elements' potentials have shifted from the bulk's by amounts that differ by 0.25 eV, and their mean places its edges.", "The joined cell has next to no gap in r²SCAN, so the offsets depend on how the states there are filled.", "The joined cell has rearranged, moving an atom of Te in In₄Te₃ by 4.0 Å, and another search could end elsewhere.", "The crystals have begun to react or mix, and the values include that. These atoms have lost at least half of their shortest bonds to their own crystal, and are bonded to the other: 1 Te of In₄Te₃ (from In to Ni)."]}, "run_times": ["structure search with the learned potential PET-MAD and D3 (108 atoms): 201 s on 16 vCPUs (AMD EPYC).", "r²SCAN+rVV10 potentials and edges of a bulk crystal in our DFT code, 2 runs (3 to 28 atoms): 10 to 22 s each on 16 vCPUs (AMD EPYC, Intel Xeon).", "HSE06 band edges of a bulk crystal in our DFT code (28 atoms): 15 s on 60 vCPUs (AMD EPYC).", "HSE06 band edges of a bulk crystal in our DFT code (3 atoms): 7 s on 16 vCPUs (AMD EPYC).", "r²SCAN+rVV10 relaxation of a slab in our DFT code, 3 runs (42 to 108 atoms): 67 to 1,186 s each on 16 vCPUs (AMD EPYC, Intel Xeon).", "r²SCAN+rVV10 single point of a slab in our DFT code, 3 runs (42 to 108 atoms): 98 to 471 s each on 16 vCPUs (Intel Xeon)."]}